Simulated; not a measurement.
{"series": "Thermal ALD on HfN(100) from HfCl4", "what_changes": "the co-reactant", "about": "These values are gathered from the members' own records, and the series may have further members that aren't given here. A pair of members is compared in the methods that have both. The methods disagree on it if two put it in opposite orders, each by more than any stated margin, and it's otherwise too close to tell if one is within that margin. Signs are counted likewise. A percentage is null where the mean size is within the margin. Agreement between methods doesn't show that they're right.", "quantities": [{"quantity": "the width of the film's window of self-limited growth up to 400 °C, in K (25 for each temperature in it)", "methods_and_checks": ["Our own mean-field simulations of thermal ALD on one face of the film, every 25 °C from 50 to 650 °C, with rate constants from plane-wave DFT: rev-vdW-DF2's structures and vibrations, and each functional's single points. Doses are 10 Pa of the precursor for 2 s and 100 Pa of each co-reactant for 10 s. optB88-vdW is close kin to rev-vdW-DF2, and RPBE has no dispersion, which can give a molecule a false barrier to landing. The model has only the film's own surface and buries free carbon only where a quantity says so, so it can miss the decomposition that ends a real window. It assumes that by-products never return, so that an uphill cycle can run, that a dose of Si or B limits itself, and that just one layer of a compound film can react in a cycle, and mixes freely. It also assumes that H and a co-reactant's own species don't crowd the precursor's, though in DFT's layers they do. Many windows rest on that, so a note gives rev-vdW-DF2's value with shared crowding where it differs. Each cycle has its own list of steps, whose choice can change a carbon-bearing precursor's growth hundreds of times, and decide whether there is any. A full layer can jam, since a step's products need their whole size in it, which can give a false lack of growth. Growth can be very sensitive to those sizes: making one residue 7% smaller cut one cycle's a hundredfold, and giving fragments that differ only in H their own sizes, in place of one, moved some onsets by over 200 K, in several functionals alike. Growth counts as the film's where it's near its composition, the precursor doesn't go on depositing with its residues, and no one foreign solid stays favoured, with over one atom a nm² of its foreign elements on the face, through all the doses (in unlimited growth, the precursor's) of the last cycle, or of most of the last ones where they swing. One usually is after some dose, so a real film may be impure. Growth doesn't count as self-limited where a longer dose of the precursor, or of a co-reactant with Al or Zn, was found to raise the deposit steeply, to several layers. All four functionals put every checked deposition from a halide, a carbonyl or RuO4 too far uphill, by about half of its enthalpy's mean size, so a lack of growth, or etching, may be false even where they agree. This model missed our pass mark against published processes (70% of each outcome right, and temperatures within 50 K, better than guessing their median and 75% in order). So did an earlier version, whose cases guided its changes. It ran at its own doses, on flat faces, and is fitted to no case, but wasn't built blind to any. Growth counted, self-limited or not, at any temperature that the paper tried, unless one foreign solid stayed favoured. The figures are rev-vdW-DF2's. Its new cases are too few for a pass. Of 6 processes that grew the metal, it grew it in 3, but all of those are just old cases with one more dose. In 6 that grew an oxide or a nitride, it grew no metal, but nothing else either. For 7 precursors, its temperatures of decomposition were a mean 219 K from the published ones (42% of the absolute temperature; +162 K with its sign), or 120 K (23%; +40 K) if their carbon can become graphite, against 85 K for guessing their median. Many of the published ones are only upper bounds, and one is disputed. On the old cases, which are no test of the changes, it grew the metal in 19 of the 24 that did (RPBE in 4, and rev-vdW-DF2 in 2 if every adsorbate crowds every other), and wrongly in 3 of the 11 that didn't. It was off by 78 K (16%; +58 K) in 18 lowest reported temperatures of growth, against 47 K for guessing, and by 267 K (50%; +255 K) in 8 of decomposition, or 126 K (24%; +37 K) with graphite, against 86 K. Temperatures outside 50 to 650 °C count as those ends, and without graphite 9 of the 15 precursors didn't decompose below 650 °C. Most of the processes that grew the metal burn the ligands of Ru, Rh or Ir, and none confirms the model's growth from a chloride, or of a silicide or an aluminide. The model also missed our pass mark on published processes for Co, Cu, Ni, Pt, W and four nitrides, with no silicide or aluminide among them. They were listed beforehand, but the model was then changed after runs on closely related cycles, and a few weren't calculated. In rev-vdW-DF2 it grew the metal in 13 of 15 that did (7 if every adsorbate crowds every other, and 4 in RPBE), though two of those were only a Cu precursor's own decomposition. The count stayed at 13 until more of nitrogen's steps were added, which made it 14, but that came after these results had been seen, so the gain is no test. It grew the metal in just 2 of 12 more that had been set aside as poorer tests. It grew a conducting nitride in 2 of 10 that did, and only from 450 °C. Of 28 that gave an oxide, another nitride or nothing, it wrongly grew the conductor in 11 (4 with that crowding), and nothing in 14. With O₂ or O₃ as the only co-reactant, all 12 processes of Co, Cu, Ni and W really gave oxides, but it gave the metal in 7. It was off by a mean 122 K (23% of the absolute temperature; +89 K with its sign) in 11 lowest reported temperatures of growth, most of all on the nitrides, against 79 K for guessing their median. In 11 temperatures of decomposition, many only bounds and none on Cu or Ni, it was off by 264 K (51%; +264 K), or 135 K (26%; +84 K) with graphite, against 66 K. Those figures count as 650 °C the 2 that didn't grow below that, and the 7 that didn't decompose (1 with graphite)."], "members": [{"member": "(CH3)2NNH2", "note": "On a nitride the model has only some of the states through which a real cycle may run, and the metal has to lose its halogens and organic ligands before it joins the film. That can decide the outcome, so a lack of growth may be false. In rev-vdW-DF2 a deposit of another composition grows at 475 to 625 °C, which doesn't count as the film. At 475 °C the solids gain 1.3 N for each Hf.", "rev-vdW-DF2": 0.0, "r²SCAN+rVV10": 0.0, "optB88-vdW": 0.0, "RPBE": 0.0}, {"member": "(CH3)3CNH2", "note": "On a nitride the model has only some of the states through which a real cycle may run, and the metal has to lose its halogens and organic ligands before it joins the film. That can decide the outcome, so a lack of growth may be false.", "rev-vdW-DF2": 0.0, "r²SCAN+rVV10": 0.0, "optB88-vdW": 0.0, "RPBE": 0.0}, {"member": "H2 and then NH3", "note": "On a nitride the model has only some of the states through which a real cycle may run, and the metal has to lose its halogens and organic ligands before it joins the film. That can decide the outcome, so a lack of growth may be false. In rev-vdW-DF2 a deposit of another composition grows at 475 to 500 and 575 to 650 °C, which doesn't count as the film. At 475 °C the solids gain 1.3 N for each Hf.", "rev-vdW-DF2": 0.0, "r²SCAN+rVV10": 0.0, "optB88-vdW": 0.0, "RPBE": 0.0}, {"member": "N2H4", "note": "On a nitride the model has only some of the states through which a real cycle may run, and the metal has to lose its halogens and organic ligands before it joins the film. That can decide the outcome, so a lack of growth may be false. In rev-vdW-DF2 a deposit of another composition grows at 450 to 650 °C, which doesn't count as the film. At 450 °C the solids gain 1.3 N for each Hf. Near or below the simulated amounts of NH2*, DFT's layers rebuild the face or react, so their saturation is unsure, and a real face may go on reacting.", "rev-vdW-DF2": 0.0, "r²SCAN+rVV10": 0.0, "optB88-vdW": 0.0, "RPBE": 0.0}, {"member": "NH3", "note": "On a nitride the model has only some of the states through which a real cycle may run, and the metal has to lose its halogens and organic ligands before it joins the film. That can decide the outcome, so a lack of growth may be false. In rev-vdW-DF2 a deposit of another composition grows at 500 and 600 to 650 °C, which doesn't count as the film. At 500 °C the solids gain 1.3 N for each Hf. Near or below the simulated amounts of NH2*, DFT's layers rebuild the face or react, so their saturation is unsure, and a real face may go on reacting.", "rev-vdW-DF2": 0.0, "r²SCAN+rVV10": 0.0, "optB88-vdW": 0.0, "RPBE": 0.0}, {"member": "NH3 and then H2", "note": "On a nitride the model has only some of the states through which a real cycle may run, and the metal has to lose its halogens and organic ligands before it joins the film. That can decide the outcome, so a lack of growth may be false. In rev-vdW-DF2 a deposit of another composition grows at 475 to 500 °C, which doesn't count as the film. At 475 °C the solids gain 1.2 N for each Hf.", "rev-vdW-DF2": 0.0, "r²SCAN+rVV10": 0.0, "optB88-vdW": 0.0, "RPBE": 0.0}], "agreement": {"margin": 25.0, "all methods but RPBE": {"on_each_member's_sign": {"agree": 0, "disagree": 0, "too_close_to_tell": 6}, "on_each_pair's_order": {"agree": 0, "disagree": 0, "too_close_to_tell": 15}}, "all methods": {"on_each_member's_sign": {"agree": 0, "disagree": 0, "too_close_to_tell": 6}, "on_each_pair's_order": {"agree": 0, "disagree": 0, "too_close_to_tell": 15}}, "r²SCAN+rVV10 against rev-vdW-DF2": {"on_each_member's_sign": {"agree": 0, "disagree": 0, "too_close_to_tell": 6}, "on_each_pair's_order": {"agree": 0, "disagree": 0, "too_close_to_tell": 15}, "mean_difference": 0.0, "mean_absolute_difference_as_percent_of_the_mean_size": null, "mean_absolute_difference_in_changes_between_members_as_percent_of_their_mean_size": null}, "optB88-vdW against rev-vdW-DF2": {"on_each_member's_sign": {"agree": 0, "disagree": 0, "too_close_to_tell": 6}, "on_each_pair's_order": {"agree": 0, "disagree": 0, "too_close_to_tell": 15}, "mean_difference": 0.0, "mean_absolute_difference_as_percent_of_the_mean_size": null, "mean_absolute_difference_in_changes_between_members_as_percent_of_their_mean_size": null}, "RPBE against rev-vdW-DF2": {"on_each_member's_sign": {"agree": 0, "disagree": 0, "too_close_to_tell": 6}, "on_each_pair's_order": {"agree": 0, "disagree": 0, "too_close_to_tell": 15}, "mean_difference": 0.0, "mean_absolute_difference_as_percent_of_the_mean_size": null, "mean_absolute_difference_in_changes_between_members_as_percent_of_their_mean_size": null}}}]}